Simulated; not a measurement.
{"series": "Substitutional Re at the 1/2⟨111⟩ 71° mixed dislocation in bcc elements", "what_changes": "the host", "about": "These values are gathered from the members' own records, and the series may have further members that aren't given here. A pair of members is compared in the methods that have both. The methods disagree on it if two put it in opposite orders, each by more than any stated margin, and it's otherwise too close to tell if one is within that margin. Signs are counted likewise. A percentage is null where the mean size is within the margin. Agreement between methods doesn't show that they're right.", "quantities": [{"quantity": "the binding energy at the best place found, in eV (positive for attraction)", "methods_and_checks": ["Plane-wave PAW DFT, on periodic arrays of dislocations 1 to 4 nm apart. PBEsol relaxed the structures, or RPBE those of Fe, Co and Ni, and the other methods are single points. This kind of calculation narrowly missed its check against measurements. r²SCAN gave 9 of 13 bindings within a factor of 1.5 (median error 18%), while H in Al, N in Fe, O in Ta and Ag in Al were 36 to 70% too weak. Differences between like cases had 13 of 16 signs right, but a median error of 53%, where 50% was allowed. That covers only the hosts Al, Fe, Ni, Cu, Ag, Ta and W."], "members": [{"member": "Nb", "note": "Its record lists doubts.", "PBEsol": -0.03, "r²SCAN": -0.03, "RPBE": -0.01}, {"member": "Mo", "PBEsol": 0.24, "r²SCAN": 0.23, "RPBE": 0.23}, {"member": "Ta", "PBEsol": 0.07, "r²SCAN": 0.1, "RPBE": 0.1}, {"member": "W", "PBEsol": 0.49, "r²SCAN": 0.5, "RPBE": 0.48}], "agreement": {"margin": 0.03, "all methods": {"on_each_member's_sign": {"agree": 3, "disagree": 0, "too_close_to_tell": 1}, "on_each_pair's_order": {"agree": 6, "disagree": 0}}, "r²SCAN against PBEsol": {"on_each_member's_sign": {"agree": 3, "disagree": 0, "too_close_to_tell": 1}, "on_each_pair's_order": {"agree": 6, "disagree": 0}, "mean_difference": 0.0075, "mean_absolute_difference_as_percent_of_the_mean_size": 6.0, "mean_absolute_difference_in_changes_between_members_as_percent_of_their_mean_size": 7.5}, "RPBE against PBEsol": {"on_each_member's_sign": {"agree": 3, "disagree": 0, "too_close_to_tell": 1}, "on_each_pair's_order": {"agree": 6, "disagree": 0}, "mean_difference": 0.0075, "mean_absolute_difference_as_percent_of_the_mean_size": 8.4, "mean_absolute_difference_in_changes_between_members_as_percent_of_their_mean_size": 8.7}}}]}